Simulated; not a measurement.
{"formula": "InNb3(PO4)6", "space_group": "R3", "property": "orbital make-up of the electronic states", "method": {"name": "r²SCAN, with Löwdin's projections of the states", "program": "our DFT code", "known_error": "In our tests on 61 crystals, our DFT code and VASP agreed within 0.05 eV on a centre and 1 point on a share nine times in ten, but another choice of orbitals often changes a share by 10 to 60% of itself, and typically moves a centre by 0.1 eV, or by 0.3 for an early metal's d and 0.7 for a metal's p."}, "notes": ["Our DFT code projects the states on free atoms' orbitals, made orthogonal by Löwdin's method, and our own script averages over energy, so counts and shares are approximate.", "A shell's centre is the mean energy of the middle 80% of its filled states, over all its element's atoms, and its marks are the means around their 10% and 90% points. Its count includes its share of the bonds, so a formally empty shell has one too.", "What a shell has below the lowest energy that is counted, as in the 2s bands of N, O and F, is left out, so its count can be short.", "Energies are from the valence-band top, and states are counted down to −12 eV, or −17 for In 5s. A shell may have gaps between its marks, so its centre is a mean and needn't be a level. Weight in a distant band can pull a mark far out, and the centre too.", "The shares of the highest filled and the lowest empty state are means over any states that are degenerate with them. Those within 0.3 eV can differ, since a flatter band nearby can outweigh that state.", "The rest of the states lies in shells that aren't named, such as most elements' outer s, or in no orbital, as between the atoms. Most metals' empty p shells aren't projected on, so their neighbours' counts and shares take in part of that weight.", "These states are calculated without spin–orbit coupling, which would split In 5p.", "The remaining notes are on the crystal's structure and ground state.", "In a wide-gap oxide of Ti, V, Nb, Ta, Mo or W, the gap in r²SCAN is typically 0 to 15% below the measured edge of absorption, by our tests."], "structure": {"cell": {"a": 8.691, "c": 22.374}, "sites": [["In", "3a", 0, 0, 0.0006], ["Nb", "3a", 0, 0, 0.2186], ["Nb", "3a", 0, 0, 0.5009], ["Nb", "3a", 0, 0, 0.7171], ["P", "9b", 0.0019, 0.7181, 0.1087], ["P", "9b", 0.0557, 0.3835, 0.2763], ["O", "9b", 0.0058, 0.8136, 0.4545], ["O", "9b", 0.0174, 0.1902, 0.2689], ["O", "9b", 0.0531, 0.8432, 0.7647], ["O", "9b", 0.0616, 0.8389, 0.0558], ["O", "9b", 0.1588, 0.4811, 0.2199], ["O", "9b", 0.1594, 0.6874, 0.8322], ["O", "9b", 0.1704, 0.4431, 0.6143], ["O", "9b", 0.1803, 0.4631, 0.3307]], "relaxed_in": "r²SCAN", "starting_structure": "a guess, made by putting other elements into another crystal's structure, and relaxing or resizing it with learned potentials"}, "values": {"filled_shells": {"In 5s": {"electrons_per_atom": 0.5, "centre_eV": -6.49, "lower_mark_eV": -8.6, "upper_mark_eV": -3.4}, "In 5p": {"electrons_per_atom": 0.7, "centre_eV": -4.52, "lower_mark_eV": -6.9, "upper_mark_eV": -1.7}, "Nb 4d": {"electrons_per_atom": 2.5, "centre_eV": -4.53, "lower_mark_eV": -8.2, "upper_mark_eV": -1.7}, "P 3p": {"electrons_per_atom": 1.0, "centre_eV": -5.03, "lower_mark_eV": -6.9, "upper_mark_eV": -2.0}, "O 2p": {"electrons_per_atom": 5.0, "centre_eV": -2.78, "lower_mark_eV": -6.6, "upper_mark_eV": -0.4}}, "shares_within_0.3_eV_of_the_valence_band_top_percent": {"O 2p": 98, "the rest": 1}, "shares_within_0.3_eV_of_the_conduction_band_bottom_percent": {"Nb 4d": 69, "O 2p": 20, "P 3p": 4, "the rest": 6}, "shares_of_the_highest_filled_state_percent": {"O 2p": 99, "the rest": 1}, "shares_of_the_lowest_empty_state_percent": {"Nb 4d": 70, "O 2p": 16, "P 3p": 7, "the rest": 7}}, "ground_state": {"method": "r²SCAN", "program": "our DFT code", "energy_above_hull_meV_per_atom": 0, "magnetic_order": "none"}, "run_times": {"this_property": ["Our DFT code, r²SCAN single point with density of states (34 atoms, 4×4×4 k-mesh, 8×8×8 k-mesh for the density of states): 1.7 min on 16 vCPUs (AMD EPYC)."]}}